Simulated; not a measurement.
{"formula": "Na9CeSi4S12", "space_group": "C2", "property": "band gap", "method": {"name": "HSE06, without phonons or spin–orbit coupling", "program": "dft", "known_error": "We have no test on such magnets, and in our tests on 44 magnetic insulators of 3d metals HSE06 missed the measured gap by 0.7 eV on average."}, "notes": ["The remaining notes are on the crystal's structure and ground state.", "r²SCAN leaves the 4f electron of trivalent Ce at the Fermi level, which can make an insulator a metal. A partly filled 4f shell has several states in r²SCAN, and a calculation can end in one that is up to 0.1 eV per atom above the lowest.", "r²SCAN can choose the wrong magnetic order, or give one to a crystal that really has none."], "caution": "The crystal's structure or ground state is in some doubt; see the notes after the results.", "values": {"band_gap_eV": 3.5, "gap_type": null, "least_direct_gap_eV": null}, "structure": {"cell": {"a": 14.721, "b": 11.597, "c": 6.732, "beta": 98.71}, "sites": [["Na", "2a", 0, 0, 0], ["Na", "2a", 0, 0.3159, 0], ["Na", "2b", 0, 0.8455, 0.5], ["Na", "4c", 0.2439, 0.1672, 0.2341], ["Na", "4c", 0.2461, 0.9865, 0.7511], ["Na", "4c", 0.2483, 0.8417, 0.251], ["Ce", "2b", 0, 0.5003, 0.5], ["Si", "4c", 0.0791, 0.6679, 0.0236], ["Si", "4c", 0.0797, 0.1615, 0.5316], ["S", "4c", 0.12, 0.3207, 0.3933], ["S", "4c", 0.1199, 0.5121, 0.8835], ["S", "4c", 0.1219, 0.66, 0.3438], ["S", "4c", 0.1263, 0.0152, 0.3864], ["S", "4c", 0.1257, 0.8169, 0.8912], ["S", "4c", 0.1261, 0.1648, 0.8443]], "relaxed_in": "r²SCAN", "starting_structure": "a guess, made by putting other elements into another crystal's structure, and relaxing or resizing it with learned potentials"}, "ground_state": {"method": "r²SCAN", "program": "dft", "energy_above_hull_meV_per_atom": 0, "band_gap_eV": 1.16, "magnetic_order": "antiferromagnetic", "kind_of_order_is_decided_in_this_method": false}, "notes_on_the_results": {"notes": ["Whether the gap is direct is left open, since the calculated cell, of 52 atoms, is nearly 4 copies of a smaller one, whose bands it folds together.", "The remaining notes are on the crystal's structure and ground state.", "The magnetic order is undecided, since the states that were compared may fill their orbitals differently."]}, "run_times": {"this_property": ["HSE06 single point with band energies (52 atoms, 6 k-points, bands at 6 k-points, spin-polarised): 96 min on 32 vCPUs (Intel Xeon)."]}}